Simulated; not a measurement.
{"formula": "Tl3CmCl6", "space_group": "P2_1/c", "property": "orbital make-up of the electronic states", "method": {"name": "r²SCAN+rVV10, with Löwdin's projections of the states", "program": "our DFT code", "known_error": "In our tests on 61 crystals, our DFT code and VASP agreed within 0.05 eV on a centre and 1 point on a share nine times in ten, but another choice of orbitals often changes a share by 10 to 60% of itself, and typically moves a centre by 0.1 eV, or by 0.3 for an early metal's d and 0.7 for a metal's p."}, "notes": ["Our DFT code projects the states on free atoms' orbitals, made orthogonal by Löwdin's method, and our own script averages over energy, so counts and shares are approximate.", "A shell's centre is the mean energy of the middle 80% of its filled states, over all its element's atoms, and its marks are the means around their 10% and 90% points. Its count includes its share of the bonds, so a formally empty shell has one too.", "Energies are from the valence-band top, and states are counted down to −12 eV, or −17 for Tl 6s, Tl 6p, Cm 6d and Cl 3p. A shell may have gaps between its marks, so its centre is a mean and needn't be a level. Weight in a distant band can pull a mark far out, and the centre too.", "In reality the 5f states of Cm are much changed by spin–orbit coupling and by correlation, which are left out, so their figures are only a rough guide.", "The shares of the highest filled and the lowest empty state are means over any states that are degenerate with them. Those within 0.3 eV can differ, since a flatter band nearby can outweigh that state.", "The rest of the states lies in shells that aren't named, such as most elements' outer s, or in no orbital, as between the atoms. Most metals' empty p shells aren't projected on, so their neighbours' counts and shares take in part of that weight.", "The d shell of Cm is wide enough to take in part of the neighbours' states, so its weight in the filled states can be too high.", "These states are calculated without spin–orbit coupling, which would split Tl 6p.", "The remaining notes are on the crystal's structure and ground state.", "Nearly all the compounds of Cm from which the hull is built are copies of like elements' compounds, so a missing competing phase is likelier than usual.", "Without spin–orbit coupling, the gap in r²SCAN+rVV10 of a halide of Tl or Pb is typically about 10% too narrow.", "With spin–orbit coupling a gap in r²SCAN+rVV10 is usually too narrow, so it needn't be nearer the real one than the gap without.", "r²SCAN+rVV10 can choose the wrong magnetic order, or give one to a crystal that really has none."], "caution": "The crystal's structure or ground state is in some doubt; see the notes after the results.", "values": {"filled_shells": {"Tl 6s": {"electrons_per_atom": 1.9, "centre_eV": -3.05, "lower_mark_eV": -4.6, "upper_mark_eV": -0.4}, "Tl 6p": {"electrons_per_atom": 0.7, "centre_eV": null, "lower_mark_eV": null, "upper_mark_eV": -1.5}, "Cm 6d": {"electrons_per_atom": 1.7, "centre_eV": null, "lower_mark_eV": null, "upper_mark_eV": -1.5}, "Cm 5f": {"electrons_per_atom": 7.1, "centre_eV": -1.63, "lower_mark_eV": -2.4, "upper_mark_eV": -0.8}, "Cl 3p": {"electrons_per_atom": 5.4, "centre_eV": -1.96, "lower_mark_eV": -3.3, "upper_mark_eV": -0.8}}, "shares_within_0.3_eV_of_the_valence_band_top_percent": {"Cl 3p": 60, "Tl 6s": 24, "Cm 5f": 13, "Cm 6d": 1, "Tl 6p": 1, "the rest": 1}, "shares_within_0.3_eV_of_the_conduction_band_bottom_percent": {"Cm 5f": 94, "Tl 6p": 3, "Cl 3p": 1, "the rest": 2}, "shares_of_the_highest_filled_state_percent": {"Cl 3p": 62, "Tl 6s": 23, "Cm 5f": 13, "the rest": 1}, "shares_of_the_lowest_empty_state_percent": {"Cm 5f": 93, "Tl 6p": 5, "the rest": 2}, "other_spins_edge_below_the_valence_band_top_eV": 0.33, "other_spins_edge_above_the_conduction_band_bottom_eV": 0.33, "top_and_bottom_have_opposite_spins": true}, "structure": {"cell": {"a": 7.169, "b": 8.299, "c": 12.126, "beta": 120.24}, "sites": [["Tl", "2a", 0, 0, 0], ["Tl", "4e", 0.1983, 0.0904, 0.7436], ["Cm", "2d", 0.5, 0, 0.5], ["Cl", "4e", 0.137, 0.1578, 0.4541], ["Cl", "4e", 0.2757, 0.721, 0.4215], ["Cl", "4e", 0.4164, 0.067, 0.2612]], "relaxed_in": "r²SCAN+rVV10", "starting_structure": "a guess, made by putting other elements into another crystal's structure, with its cell estimated from like compounds, by learned potentials and a fit to DFT's volumes"}, "ground_state": {"method": "r²SCAN+rVV10", "program": "our DFT code", "energy_above_hull_meV_per_atom": 49, "magnetic_order": "ferromagnetic", "kind_of_order_is_decided_in_this_method": false}, "notes_on_the_results": {"notes": ["Part of Tl 6p lies far down, among the s bands, which pull its lower mark down to −14.2 eV, and can pull its centre too, which comes out at −4.53 eV, so neither is given as a value.", "Part of Cm 6d lies far down, among the s bands, which pull its lower mark down to −14.2 eV, and can pull its centre too, which comes out at −4.63 eV, so neither is given as a value.", "The remaining notes are on the crystal's structure and ground state.", "The magnetic order is undecided, since the lowest states are too close to rank with confidence. The spins lie 7.2 Å or more apart and hardly couple, so they would be paramagnetic at all but the lowest temperatures.", "The gap depends on the order: in r²SCAN+rVV10 and on the same k-points, another state, with opposed spins and no net moment, has a gap that is 0.05 eV wider."]}, "run_times": {"this_property": ["Our DFT code, r²SCAN+rVV10 single point with density of states (20 atoms, 36 k-points, 336-point k-mesh for the density of states, spin-polarised): 3.6 min on 16 vCPUs (Intel Xeon)."]}}